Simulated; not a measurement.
{"film": "amorphous In–Ga oxide (In:Ga = 3:1)", "defect": "one added Cl", "series": "Added Cl atoms in amorphous In–Ga oxide (In:Ga = 3:1), from site to site", "method": "Plane-wave PAW DFT in our DFT code, at the one k-point (¼, ¼, ¼) and at the film's own fixed lattice. r²SCAN found the structures, with the middle of a smooth cutoff at 330 eV in the searches and then at 540 eV. HSE06, DD-PBE0 and HISS are single points at those structures, at 510 eV. DD-PBE0 has 1/ε∞ = 0.255 of exact exchange, by the film's calculated ε∞, and HISS is a double range-separated hybrid. An even number of electrons was relaxed without spin, and then tested for a lower magnetic state in r²SCAN, but not in the hybrids. \"HSE06, relaxed\" is no single point, but has each structure converged again in HSE06. At each charge DFT relaxed starting structures about the site. Where a first round of those gave a form of the wanted sort, with an even number of electrons, a learned potential proposed more. The lowest form of that sort was taken, which needn't be the lowest in the cell. Where hops were searched, it then settled, step by step, into any lower minimum that it reaches with its charge kept, either over less than 0.2 eV or, if that minimum is no hop away, by a way no higher than its lowest hop. The film wasn't annealed about it. Only the ion Cl⁻ was searched, between the film's atoms or in the place of an O that it pushes out. The first starts lay within about 3.5 Å of the chosen O, and were followed wherever they relaxed to. A hop moves the defect by over 1.5 Å, or changes which anions are bonded to each other. It keeps its charge all the way, and in r²SCAN has a barrier back of at least 0.15 eV. Ways on which the charge leaves for a band weren't aimed at, and don't count. A move of under 2.5 Å counts only if the ion both loses a metal and gains one. Changing places with an O was hardly searched. A hop may only cross the void that it's in, and leaving that can take several times as much, so the lowest doesn't show how mobile it is. A hop's barrier is r²SCAN's highest saddle over the start, with no zero-point energy or correction for images. Where it has several, those within 0.1 eV of that one were tested too, and some lower ones, as where its prefactor is large. Its rate adds the waiting time over any of them that lengthens the wait by a quarter or more in some method. An untested one may still be the slowest. A rate is along that one way, and counts no time in any minimum but the start. A hop's end may fall further. A single hop may be undone, so these aren't the activation energies of diffusion. Climbing-image nudged elastic bands (NEBs) ran towards the likeliest neighbouring minima. A saddle was sought at each hump, and any that converged was relaxed down both sides, until saddles, or NEBs with no hump, joined the two ends, or a few rounds had run. The lowest hops found are given, with each sort of end in turn. Rates are from harmonic transition-state theory with quantum modes and no thermal expansion, times Skodje and Truhlar's tunnelling factor for a parabolic barrier. A prefactor is one saddle's rate divided by exp(−barrier/kT), so it includes the zero-point energy, which the barrier leaves out. Every method's rate has r²SCAN's prefactor, in which any other mode within 15 cm⁻¹ of zero counts as 15. The modes are the whole cell's, at the lower cutoff. Structures and charges are r²SCAN's. A way that was still unjoined after a few rounds of NEBs was dropped, unless those put it under every joined hop, in which case more were run. In, Ga and Zn count as bonded to O, F or N within 2.65, 2.35 and 2.5 Å, and to Cl within 0.35 more. Two anions are bonded within 2.1 Å, or 2.3 with Cl. A metal's count of O leaves out an added O₂. Its bond to O is broken or made if it passes that length by 0.15 Å on both sides.", "film's_making": "The film is modelled by 8 cubic, periodic and stoichiometric cells of 180 atoms, with no surface and no hydrogen of their own. A learned potential cooled each from a melt, at 10 K/ps from 1,900 to 700 K, at no pressure. r²SCAN relaxed the cells to zero pressure, though a cube keeps a shear stress of about 1 GPa, and aged them: it put a vacancy (neutral, and +2) or a proton at each O, or a hydride beside each metal atom, relaxed, undid that and relaxed again, and kept any form that was over 0.04 eV lower with no O–O or metal–metal bond. A wider search can still find lower ones. A sputtered or ALD film isn't made so, and its structure may differ.", "known_errors": "At 14 sites of seven such defects in two compositions, r²SCAN's search was repeated with about twice the starts and paths. Two, of F and Cl in an O's place, found lower starts and hadn't ended. Of the others' 14 lowest barriers, eight stayed within 0.05 eV, and six fell, by 3 to 23%, so a lower hop is often missed. Converged again in cells four times as large, in r²SCAN at the lower cutoff, 13 barriers moved by 0.06 eV (root mean square; 4% of their mean), and one of them by about 20%. Another, which moves 26 atoms, didn't converge there. At the same structures, 94 r²SCAN barriers, none of them O₂'s, differed in VASP by 0.05 eV (root mean square; 4% of their mean), and the oxide ion's by 9%. Against the RPA at the same structures, 131 barriers of F, Cl, N₂ and the oxide ion differed by 8% in r²SCAN, 4% in HSE06, 5% in DD-PBE0 and 14% in HISS (root mean squares, over their mean of 1.3 eV). These defects' prefactors weren't tested, and nor was the harmonic approximation.", "lab_check": "We know of no measured barrier or rate that is surely this defect's, so these values are unchecked.", "cell": {"atoms": "In54 Ga18 O108", "side_Å": 13.25, "film's_density_g/cm³": 6.51}, "site": "cell 8, site 91, an O that was chosen at random, apart from its cell's others", "charges": [{"charge": "−1", "start": {"it_is": "a chloride ion", "its_anions": [{"atom": "Cl", "its_metals_(and_how_many_O_each_has)": "In at 2.47 Å (3 O), In at 2.64 Å (5 O), Ga at 2.69 Å (4 O)", "Bader_charge_e": -0.64}]}, "search": "21 relaxations at neighbouring places, 31 NEBs and 17 saddles, some of which may be the same", "hops": [{"hop": "Cl moves to another place", "its_move_Å": 2.35, "its_metals": {"kept": "InGa", "lost": "In", "gained": "In"}, "saddles_on_the_way": 4, "at_the_highest": "a rearrangement on the way", "film's_change": {"furthest_move": "O by 2.36 Å", "move_over_0.5_Å": "12 O, 1 Cl, 3 Ga and 4 In", "bonds_broken": "11 In–O and 4 Ga–O", "bonds_made": "4 In–O and 2 Ga–O"}, "saddle": {"its_unstable_mode_moves_most": "O", "its_anions": [{"atom": "Cl", "its_metals_(and_how_many_O_each_has)": "Ga at 2.30 Å (3 O), In at 2.42 Å (4 O), In at 2.94 Å (5 O)", "Bader_charge_e": -0.62}], "moving_O's_metals": "In at 2.00 Å (5 O), In at 2.08 Å (5 O), In at 2.29 Å (6 O)", "atoms_within_3.5_Å_of_the_moving_O_xyz": "O 0.00 0.00 0.00; In 1.92 -0.54 -0.22; In -1.85 -0.94 0.08; In -0.04 1.48 1.75; Ga 0.14 0.76 -2.24; Cl -1.48 1.77 -0.98; O 1.95 1.48 0.76; O -1.77 0.01 1.99; O 1.44 -0.64 -2.28; O -1.33 -1.64 -1.82; O 0.85 -1.21 2.55; O 1.71 -2.70 -0.15; O 1.40 2.14 -2.08; O -1.46 -2.78 1.05", "imaginary_wavenumber_cm⁻¹": 101}, "end": {"it_is": "a chloride ion", "its_anions": [{"atom": "Cl", "its_metals_(and_how_many_O_each_has)": "Ga at 2.31 Å (3 O), In at 2.53 Å (4 O), In at 2.85 Å (5 O)", "Bader_charge_e": -0.65}]}, "end_over_the_start_eV": {"r²SCAN": 1.43, "HSE06": 1.23, "DD-PBE0": 1.23, "HISS": 1.0}, "barrier_eV": {"r²SCAN": 1.85, "HSE06": 1.69, "DD-PBE0": 1.69, "HISS": 1.54, "HSE06, relaxed": 1.66}, "barrier's_range_across_methods": {"eV": 0.31, "percent_of_their_mean": 18}, "zero-point_change_eV": 0.05, "other_saddles_that_slow_it": [{"over_r²SCAN's_highest_eV": {"r²SCAN": -0.17, "HSE06": -0.16, "DD-PBE0": -0.15, "HISS": -0.12}, "imaginary_wavenumber_cm⁻¹": 49, "zero-point_change_eV": 0.04, "prefactor_THz": {"100 °C": 7.5, "250 °C": 10.0, "400 °C": 11.0}}, {"over_r²SCAN's_highest_eV": {"r²SCAN": -0.19, "HSE06": -0.09, "DD-PBE0": -0.08, "HISS": 0.04}, "imaginary_wavenumber_cm⁻¹": 52, "zero-point_change_eV": 0.02, "prefactor_THz": {"100 °C": 0.7, "250 °C": 0.78, "400 °C": 0.81}}], "rates": {"100 °C": {"prefactor_THz": 15.0, "log10_of_the_rate_per_second": {"r²SCAN": -11.9, "HSE06": -10.0, "DD-PBE0": -10.0, "HISS": -9.6, "HSE06, relaxed": -9.6}, "range_in_decades": 2.3}, "250 °C": {"prefactor_THz": 22.0, "log10_of_the_rate_per_second": {"r²SCAN": -4.7, "HSE06": -3.6, "DD-PBE0": -3.6, "HISS": -3.4, "HSE06, relaxed": -3.3}, "range_in_decades": 1.3}, "400 °C": {"prefactor_THz": 25.0, "log10_of_the_rate_per_second": {"r²SCAN": -0.8, "HSE06": -0.1, "DD-PBE0": -0.1, "HISS": 0.0, "HSE06, relaxed": 0.1}, "range_in_decades": 0.9}}, "notes": ["At the end, relaxing in HSE06 led to another structure, with a move of 0.6 Å, so that has no value.", "Its rates count the other saddles given too, while the barrier and the prefactor beside them are those of r²SCAN's highest alone. A height over it is from single points at both saddles, as the search left them, with spin tested only at a narrow gap. Relaxed HSE06 takes HSE06's.", "Much of the cell rearranges on the way, so its barrier and prefactor may depend strongly on the cell's size."]}, {"hop": "Cl moves to another place", "its_move_Å": 2.43, "its_metals": {"kept": "In2", "lost": "Ga", "gained": "In"}, "saddles_on_the_way": 4, "film's_change": {"furthest_move": "O by 3.22 Å", "move_over_0.5_Å": "8 O, 1 Cl, 2 Ga and 2 In", "bonds_broken": "7 In–O and 2 Ga–O", "bonds_made": "2 In–O and 3 Ga–O"}, "saddle": {"its_unstable_mode_moves_most": "O", "its_anions": [{"atom": "Cl", "its_metals_(and_how_many_O_each_has)": "In at 2.46 Å (4 O), In at 2.53 Å (5 O)", "Bader_charge_e": -0.65}], "moving_O's_metals": "Ga at 1.87 Å (5 O), In at 2.10 Å (4 O)", "atoms_within_3.5_Å_of_the_moving_O_xyz": "O 0.00 0.00 0.00; Ga 0.41 0.23 -1.81; In -0.76 0.43 1.91; O -1.07 -1.03 -2.08; In -2.52 0.16 -0.94; O -2.46 1.23 0.87; O 1.08 -2.65 -0.41; O 1.44 1.89 -1.69; Ga 2.03 -1.88 0.94; Cl 0.42 2.54 1.50; O -1.37 -1.45 2.36; Ga -0.64 -2.76 -1.55; O 1.77 -0.81 -2.71; O 3.27 -0.50 1.11", "imaginary_wavenumber_cm⁻¹": 160}, "end": {"it_is": "a chloride ion", "its_anions": [{"atom": "Cl", "its_metals_(and_how_many_O_each_has)": "In at 2.47 Å (4 O), In at 2.56 Å (5 O), In at 2.91 Å (5 O)", "Bader_charge_e": -0.65}]}, "end_over_the_start_eV": {"r²SCAN": 0.72, "HSE06": 0.65, "DD-PBE0": 0.65, "HISS": 0.63, "HSE06, relaxed": 0.62}, "barrier_eV": {"r²SCAN": 2.06, "HSE06": 2.06, "DD-PBE0": 2.06, "HISS": 2.11, "HSE06, relaxed": 2.04}, "barrier's_range_across_methods": {"eV": 0.07, "percent_of_their_mean": 4}, "zero-point_change_eV": -0.02, "rates": {"100 °C": {"prefactor_THz": 3.2, "log10_of_the_rate_per_second": {"r²SCAN": -15.3, "HSE06": -15.3, "DD-PBE0": -15.4, "HISS": -16.0, "HSE06, relaxed": -15.0}, "range_in_decades": 1.0}, "250 °C": {"prefactor_THz": 2.9, "log10_of_the_rate_per_second": {"r²SCAN": -7.3, "HSE06": -7.4, "DD-PBE0": -7.4, "HISS": -7.9, "HSE06, relaxed": -7.2}, "range_in_decades": 0.7}, "400 °C": {"prefactor_THz": 2.8, "log10_of_the_rate_per_second": {"r²SCAN": -2.9, "HSE06": -3.0, "DD-PBE0": -3.0, "HISS": -3.3, "HSE06, relaxed": -2.8}, "range_in_decades": 0.5}}, "notes": ["Much of the cell rearranges on the way, so its barrier and prefactor may depend strongly on the cell's size."]}]}], "note_on_the_runs": "A run of rough relaxations has up to four, with the time of all and the steps of the longest.", "run_times": ["rough r²SCAN relaxations of a search, in our DFT code, 6 runs (181 atoms): 213 to 1,483 s each on 4 vCPUs (AMD EPYC, Intel Xeon).", "rough r²SCAN bands, with their saddles and descents, in our DFT code, 31 runs (181 atoms): 250 to 4,263 s each on 4 vCPUs (AMD EPYC, AMD EPYC 9755, Intel Xeon).", "r²SCAN saddle search and single point, in our DFT code, 2 runs (181 atoms): 350 to 366 s each on 8 vCPUs (AMD EPYC 9755).", "single points in HSE06, DD-PBE0, HISS, with the search for lower states, in our DFT code, 4 runs (181 atoms): 43 to 59 s each on one H100.", "HSE06 saddle search and single point, in our DFT code, 2 runs (181 atoms): 39 to 44 s each on one H100.", "r²SCAN relaxation and single point, in our DFT code, 2 runs (181 atoms): 247 to 288 s each on 8 vCPUs (AMD EPYC 9755, Intel Xeon).", "HSE06 relaxation and single point, in our DFT code, 2 runs (181 atoms): 26 to 29 s each on one H100.", "the whole cell's rough r²SCAN force constants, by finite differences, in our DFT code, 5 runs (181 atoms): 203 to 276 s each on one H100.", "single points in r²SCAN, HSE06, DD-PBE0, HISS, with the search for lower states, in our DFT code, 3 runs (181 atoms): 43 to 48 s each on one H100."]}